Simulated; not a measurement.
{"formula": "CsTi2Br9", "space_group": "P2/c", "property": "orbital make-up of the electronic states", "method": {"name": "r²SCAN+rVV10, with Löwdin's projections of the states", "program": "our DFT code", "known_error": "In our tests on 61 crystals, our DFT code and VASP agreed within 0.05 eV on a centre and 1 point on a share nine times in ten, but another choice of orbitals often changes a share by 10 to 60% of itself, and typically moves a centre by 0.1 eV, or by 0.3 for an early metal's d and 0.7 for a metal's p."}, "notes": ["Our DFT code projects the states on free atoms' orbitals, made orthogonal by Löwdin's method, and our own script averages over energy, so counts and shares are approximate.", "A shell's centre is the mean energy of the middle 80% of its filled states, over all its element's atoms, and its marks are the means around their 10% and 90% points. Its count includes its share of the bonds, so a formally empty shell has one too.", "Energies are from the valence-band top, and states are counted down to −17 eV. A shell may have gaps between its marks, so its centre is a mean and needn't be a level. Weight in a distant band can pull a mark far out, and the centre too.", "The shares of the highest filled and the lowest empty state are means over any states that are degenerate with them. Those within 0.3 eV can differ, since a flatter band nearby can outweigh that state.", "The rest of the states lies in shells that aren't named, such as most elements' outer s, or in no orbital, as between the atoms. Most metals' empty p shells aren't projected on, so their neighbours' counts and shares take in part of that weight.", "The empty d shell of Cs isn't projected on, so the other atoms' shares take in part of that weight.", "These states are calculated without spin–orbit coupling, which would split Br 4p and Cs 5p.", "The remaining notes are on the crystal's structure and ground state.", "The gap of a halide in r²SCAN+rVV10 is typically 25 to 35% too narrow, by our tests."], "values": {"filled_shells": {"Cs 5p": {"electrons_per_atom": 6.0, "centre_eV": -6.8, "lower_mark_eV": -6.8, "upper_mark_eV": -6.7}, "Ti 3d": {"electrons_per_atom": 2.5, "centre_eV": null, "lower_mark_eV": null, "upper_mark_eV": -1.3}, "Br 4p": {"electrons_per_atom": 5.3, "centre_eV": -1.74, "lower_mark_eV": -3.2, "upper_mark_eV": -0.4}}, "shares_within_0.3_eV_of_the_valence_band_top_percent": {"Br 4p": 98, "Ti 3d": 1, "the rest": 1}, "shares_within_0.3_eV_of_the_conduction_band_bottom_percent": {"Ti 3d": 81, "Br 4p": 18, "the rest": 2}, "shares_of_the_highest_filled_state_percent": {"Br 4p": 100}, "shares_of_the_lowest_empty_state_percent": {"Ti 3d": 79, "Br 4p": 19, "the rest": 2}}, "structure": {"cell": {"a": 9.65, "b": 6.546, "c": 12.737, "beta": 113.08}, "sites": [["Cs", "2e", 0, 0.0903, 0.25], ["Ti", "4g", 0.3257, 0.2491, 0.6319], ["Br", "2f", 0.5, 0.4545, 0.25], ["Br", "4g", 0.1096, 0.4014, 0.6519], ["Br", "4g", 0.2083, 0.0727, 0.0554], ["Br", "4g", 0.2994, 0.4084, 0.4578], ["Br", "4g", 0.4107, 0.0947, 0.8423]], "relaxed_in": "r²SCAN+rVV10", "starting_structure": "a guess, made by putting other elements into another crystal's structure, and relaxing or resizing it with learned potentials"}, "ground_state": {"method": "r²SCAN+rVV10", "program": "our DFT code", "energy_above_hull_meV_per_atom": 2, "magnetic_order": "none"}, "notes_on_the_results": {"notes": ["Part of Ti 3d lies far down, among the s bands, which pull its lower mark down to −6.4 eV, and can pull its centre too, which comes out at −2.42 eV, so neither is given as a value.", "The highest energy at which Cs 5p holds most of the states is −6.75 eV, and the next band begins 2.85 eV above that."]}, "run_times": {"this_property": ["Our DFT code, r²SCAN+rVV10 single point with density of states (24 atoms, 36 k-points, 315-point k-mesh for the density of states): 1.8 min on 16 vCPUs (Intel Xeon)."]}}